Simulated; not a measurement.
{"material": "I-42d SiO₂(100) on C2/c LiTa₃O₈(110)", "family": "junctions of semiconductors and insulators", "design": {"substrate": "LiTa3O8", "film": "SiO2 I-42d", "fit": 1}, "method": "One abrupt interface between two stoichiometric slabs in vacuum, at 0 K, with the film strained to the substrate. Indices are on the axes of each space group's standard setting. Each crystal was relaxed beforehand in r²SCAN+rVV10 in VASP. The learned potential PET-MAD ranked its faces and endings, and with D3 chose the arrangement, and but for magnetic metals and some other magnets set the film's thinning and inner displacements and each slab's far face, which DFT holds as they are. r²SCAN+rVV10 in our DFT code (PAW, 480 eV, dipole correction) relaxed up to 6 Å on each side of the interface, and the same atoms of each slab alone, for up to three pairs of endings. The values are those of the pair with the highest work of separation less the cost of its two cuts, which is the potential's less what the bare slabs gain in DFT. That pair's bare film is then compared, by its shape, with a table, made once beforehand, of the substrates that this library's calculations relaxed for the same cut of its face. Here the most like of them lies clearly above the lowest in a cell that tiles this one, of those with no more paired anions. So the film is also started from that lowest slab, strained to fit, and relaxed and run in the same way as the search's. It ends 1.08 J/m² lower, so the work of separation, the film's bare levels and the dipole are that film's. The field that carries the film's band edges to the interface in the joined cell is still fitted with the search's own film. Band edges are those of the unstrained bulk crystals in HSE06, plus any spin–orbit shift, lined up by the atoms' potentials in each slab's middle, and followed to the interface along any field there. The spin–orbit shifts of LiTa₃O₈ are from r²SCAN in VASP.", "check_against_measurements": {"summary": "The valence offsets were compared with published measurements on 103 pairs, whatever face was measured, and the conduction offsets on 40, many of them derived from measured gaps. They were 0.91 and 0.93 eV off (root mean square). Half of the valence offsets were within 0.38 eV, but 19 missed by over 1 eV, and the worst by 3.9 eV. Sorted afterwards, those with a face that is said to be made neutral by a partly filled plane, or with a warning of a field, did no better than predicting no change, and those with a gap of over 6 eV were about 1.2 eV off. The work and the dipole are unchecked. About a fifth of the library was added after this comparison: most of its magnets, ordered alloys and semimetals, every crystal of over 24 atoms, and those with Pr, Nd or a noble gas.", "properties": {"valence offset": {"bar": "missed, with a mean error in a change of 0.92 eV, against a bar of 0.35 and 1.76 for predicting no change", "least_change_taken_as_resolved": "0.95 eV"}, "conduction offset": {"bar": "missed, with a mean error in a change of 0.70 eV, against a bar of 0.35 and 1.42 for predicting no change", "least_change_taken_as_resolved": "0.95 eV"}}}, "known_limit": "Our DFT code often warns that a k-mesh, which is shifted off Γ, lacks the crystal's symmetry. For 107 bulk crystals with that warning, the HSE06 gaps were within 0.1 eV of VASP's. Its effect on the slabs is untested.", "warnings": ["Nothing tests how far the two crystals would react in time, or whether this interface could be grown. Other faces, endings or oxygen contents can give very different values."], "caution": "Some of these results are doubtful; see the notes after them.", "substrate": {"formula": "LiTa3O8", "space_group": "C2/c", "lattice_lengths_A": [9.385, 11.5, 5.027], "face": "(110)", "cells_in_the_ending": 1, "outer_planes_before_relaxing": "O, O at 1.3 Å, LiTaO at 1.8 Å, O at 2.1 Å (the cut goes through a plane of O₂, and leaves it partly filled, with O)", "on_the_relaxed_bare_face": "each element's outermost atom lies at a depth of 0.0 Å for O, 1.6 Å for Ta and 2.2 Å for Li", "hse06_gap_eV": 4.9, "r2scan_rvv10_gap_without_spin_orbit_coupling_eV": 3.9, "spin_orbit_coupling_included": true, "bare_ionisation_energy_eV": 9.98, "bare_electron_affinity_eV": 5.08}, "film": {"formula": "SiO2", "space_group": "I-42d", "lattice_lengths_A": [4.886, 4.886, 7.298], "face": "(100)", "cells_in_the_ending": 1, "outer_planes_before_relaxing": "O, O at 0.7 Å, Si₂ at 1.2 Å, O at 1.7 Å (the cut goes through a plane of O₂, and leaves it partly filled, with O)", "on_the_relaxed_bare_face": "each element's outermost atom lies at a depth of 0.0 Å for O and 1.2 Å for Si", "note": "The lattice lengths are the unstrained crystal's, and the bare levels the strained film's.", "hse06_gap_eV": 7.83, "r2scan_rvv10_gap_without_spin_orbit_coupling_eV": 6.53, "spin_orbit_coupling_included": false, "bare_ionisation_energy_eV": 9.81, "bare_electron_affinity_eV": 1.98}, "fit": "1 cell of SiO₂(100) on 1 of LiTa₃O₈(110), with [010] along [001], in 37.3 Å² and 120 atoms; the film is strained by +3.0% and +1.6% in the plane and −0.4% along its normal", "values": {"valence_offset_eV": -0.34, "conduction_offset_eV": 2.59, "work_of_separation_J_per_m2": 1.85, "shortest_distance_across_A": 1.66, "interface_dipole_eV": -0.51, "alignment": "straddling (type I), with the lower conduction edge in LiTa₃O₈ and the higher valence edge in LiTa₃O₈"}, "standard_errors": {}, "definitions": {"valence_offset_eV": "The film's valence edge less the substrate's.", "conduction_offset_eV": "The film's conduction edge less the substrate's.", "work_of_separation_J_per_m2": "The energy to part the interface into two relaxed slabs, with the film still strained.", "shortest_distance_across_A": "The shortest distance between an atom of the substrate and one of the film.", "interface_dipole_eV": "How far joining raises the film's levels against the substrate's, from where a common vacuum level puts them."}, "search": ["the learned potential PET-MAD, with D3's dispersion, relaxed 32 placings of 2 pairs of endings, and has a work of separation of 2.85 J/m² for this one, against its own bare slabs", "LiTa₃O₈ ends, before relaxing and in one cell of its face, in O, O at 1.3 Å, LiTaO at 1.8 Å, O at 2.1 Å (the cut goes through a plane of O₂, and leaves it partly filled, with O)", "SiO₂ ends, before relaxing and in one cell of its face, in O, O at 0.7 Å, Si₂ at 1.2 Å, O at 1.7 Å (the cut goes through a plane of O₂, and leaves it partly filled, with O)"], "other_endings": ["with LiTa₃O₈ ending in Li, O at 0.6 Å, O at 1.8 Å, TaO at 2.4 Å (the cut goes through a plane of O₂, and leaves it partly filled, with O), the search's own cells rank 0.45 J/m² behind in the same DFT, and that pair was taken no further"], "bonding": "shortest distance across 1.66 Å (Si–O, the film's atom first); contacts within 1.17 times their covalent radii and 0.7 Å of both atoms' shortest: Si–O 2.7 per nm² at 1.66 Å, O–Ta 2.7 per nm² at 1.98 Å, O–Li 5.4 per nm² at 2.07–2.11 Å, Si–Li 2.7 per nm² at 2.63 Å", "structure": {"cell_A": [[5.027, 0.0, 0.0], [-0.063, 7.421, 0.0], [0.0, 0.0, 56.0]], "symbols": "O O Ta Li O O O O Ta Ta O O O O Ta Ta O O O O Li Ta O O O O Ta Li O O O O Ta Ta O O O O Ta Ta O O O O Li Ta O O O O Ta Li O O O O Ta Ta O O O O Ta Ta O O O O Li Ta O O O O Si Si O O O O Si Si O O O O Si Si O O O O Si Si O O O O Si Si O O O O Si Si O O O O Si Si O O O O Si Si O O", "substrate_atoms": 72, "positions_from_the_learned_potential_A": [[1.55, 0.21, 7.15], [4.38, 1.63, 8.49], [0.99, 0.64, 8.71], [0.86, 4.19, 9.4], [1.82, 2.46, 9.14], [-0.05, 6.38, 9.24], [2.62, 0.1, 9.93], [4.01, 4.07, 9.93], [3.46, 2.24, 10.04], [3.55, 5.95, 10.39], [0.06, 1.33, 11.01], [1.81, 5.09, 10.95], [2.62, 2.25, 11.83], [4.39, 6.09, 12.03], [1.05, 1.49, 12.63], [1.06, 5.08, 12.76], [0.29, 3.4, 12.82], [1.88, 7.15, 12.85], [4.47, 0.89, 13.63], [2.64, 4.85, 13.7], [3.58, 3.03, 13.96], [3.54, 6.64, 14.0], [0.13, 5.74, 14.43], [1.83, 1.99, 14.53], [2.82, 6.89, 15.7], [4.52, 3.14, 15.8], [1.11, 2.25, 16.23], [1.07, 5.86, 16.27], [2.01, 4.03, 16.53], [0.24, 0.57, 16.6], [2.78, 1.71, 17.33], [4.34, 5.51, 17.4], [3.63, 3.79, 17.49], [3.58, 7.39, 17.52], [0.27, 2.82, 18.23], [1.96, 6.61, 18.3], [2.75, 3.77, 19.21], [4.51, 0.14, 19.27], [1.13, 2.99, 19.98], [1.09, 6.59, 20.01], [0.37, 4.86, 20.1], [1.99, 1.24, 20.17], [4.53, 2.38, 20.9], [2.7, 6.34, 20.97], [3.64, 4.52, 21.23], [3.66, 0.71, 21.27], [0.19, 7.23, 21.7], [1.89, 3.48, 21.8], [2.94, 0.96, 22.97], [4.58, 4.63, 23.07], [1.18, 3.74, 23.5], [1.13, 7.35, 23.54], [2.07, 5.52, 23.8], [0.3, 2.06, 23.87], [2.83, 3.19, 24.61], [4.4, 7.0, 24.67], [3.69, 5.28, 24.77], [3.72, 1.47, 24.77], [0.32, 4.32, 25.53], [2.06, 0.63, 25.5], [2.79, 5.24, 26.46], [4.54, 1.62, 26.53], [1.13, 4.51, 27.35], [1.18, 0.68, 27.15], [0.38, 6.38, 27.34], [1.93, 2.7, 27.45], [4.59, 3.86, 28.23], [2.72, 0.43, 28.19], [3.62, 6.07, 28.06], [3.54, 2.26, 28.61], [0.13, 1.1, 29.1], [2.9, 2.49, 30.2], [0.53, 1.05, 48.85], [3.66, 2.89, 47.96], [4.97, 1.82, 47.69], [2.5, 3.49, 47.12], [1.05, 2.95, 46.97], [2.79, 4.86, 46.39], [4.37, 1.06, 46.34], [0.99, 6.59, 45.53], [2.28, 5.75, 45.09], [4.84, 0.14, 45.12], [3.52, 6.66, 44.64], [0.31, 1.07, 43.9], [1.87, 4.7, 43.94], [3.6, 2.9, 43.12], [4.86, 1.99, 42.67], [2.34, 3.81, 42.67], [1.08, 2.9, 42.19], [2.81, 4.77, 41.46], [4.39, 1.03, 41.46], [1.05, 6.61, 40.69], [2.31, 5.7, 40.23], [4.88, 0.1, 40.23], [3.57, 6.61, 39.76], [0.33, 1.06, 39.02], [1.84, 4.74, 39.02], [3.6, 2.9, 38.25], [4.86, 1.99, 37.8], [2.34, 3.81, 37.8], [1.08, 2.9, 37.32], [2.81, 4.77, 36.59], [4.39, 1.03, 36.59], [1.05, 6.61, 35.82], [2.31, 5.7, 35.37], [4.88, 0.1, 35.37], [3.57, 6.61, 34.9], [0.28, 1.09, 34.17], [1.88, 4.73, 34.15], [3.46, 2.78, 33.26], [4.8, 1.96, 32.9], [2.26, 3.8, 32.88], [0.93, 2.99, 32.47], [2.68, 4.8, 31.69], [4.55, 0.9, 31.72], [1.44, 6.91, 30.74], [2.5, 5.73, 30.41], [0.06, 0.12, 30.44], [3.97, 6.35, 30.06], [2.05, 5.01, 29.02]], "relaxed_positions_A": [[1.55, 0.21, 7.15], [4.38, 1.63, 8.49], [0.99, 0.64, 8.71], [0.86, 4.19, 9.4], [1.82, 2.46, 9.14], [-0.05, 6.38, 9.24], [2.62, 0.1, 9.93], [4.01, 4.07, 9.93], [3.46, 2.24, 10.04], [3.55, 5.95, 10.39], [0.06, 1.33, 11.01], [1.81, 5.09, 10.95], [2.62, 2.25, 11.83], [4.39, 6.09, 12.03], [1.05, 1.49, 12.63], [1.06, 5.08, 12.76], [0.29, 3.4, 12.82], [1.88, 7.15, 12.85], [4.47, 0.89, 13.63], [2.64, 4.85, 13.7], [3.58, 3.03, 13.96], [3.54, 6.64, 14.0], [0.13, 5.74, 14.43], [1.83, 1.99, 14.53], [2.82, 6.89, 15.7], [4.52, 3.14, 15.8], [1.11, 2.25, 16.23], [1.07, 5.86, 16.27], [2.01, 4.03, 16.53], [0.24, 0.57, 16.6], [2.78, 1.71, 17.33], [4.34, 5.51, 17.4], [3.63, 3.79, 17.49], [3.58, 7.39, 17.52], [0.27, 2.82, 18.23], [1.96, 6.61, 18.3], [2.75, 3.77, 19.21], [4.51, 0.14, 19.27], [1.13, 2.99, 19.98], [1.09, 6.59, 20.01], [0.37, 4.86, 20.1], [1.99, 1.24, 20.17], [4.53, 2.38, 20.9], [2.7, 6.34, 20.97], [3.64, 4.52, 21.23], [3.66, 0.71, 21.27], [0.19, 7.23, 21.7], [1.89, 3.48, 21.8], [2.94, 0.96, 22.97], [4.58, 4.63, 23.07], [1.18, 3.74, 23.5], [1.13, 7.35, 23.54], [2.07, 5.52, 23.8], [0.3, 2.06, 23.87], [2.84, 3.19, 24.61], [4.39, 7.0, 24.68], [3.69, 5.27, 24.77], [3.73, 1.46, 24.77], [0.33, 4.32, 25.53], [2.06, 0.63, 25.51], [2.79, 5.23, 26.46], [4.54, 1.63, 26.53], [1.13, 4.52, 27.35], [1.18, 0.69, 27.16], [0.38, 6.38, 27.34], [1.92, 2.7, 27.46], [4.59, 3.87, 28.22], [2.72, 0.43, 28.2], [3.62, 6.06, 28.06], [3.54, 2.26, 28.62], [0.13, 1.11, 29.1], [2.9, 2.49, 30.2], [0.53, 1.05, 48.85], [3.66, 2.89, 47.96], [4.96, 1.82, 47.69], [2.49, 3.5, 47.12], [1.04, 2.95, 46.97], [2.79, 4.87, 46.39], [4.37, 1.07, 46.34], [0.99, 6.6, 45.54], [2.27, 5.75, 45.09], [4.84, 0.14, 45.12], [3.52, 6.66, 44.64], [0.31, 1.08, 43.91], [1.87, 4.71, 43.94], [3.6, 2.91, 43.12], [4.86, 1.99, 42.67], [2.33, 3.82, 42.67], [1.08, 2.91, 42.19], [2.81, 4.78, 41.46], [4.38, 1.04, 41.46], [1.05, 6.62, 40.69], [2.31, 5.7, 40.23], [4.88, 0.11, 40.23], [3.56, 6.62, 39.76], [0.32, 1.07, 39.02], [1.84, 4.75, 39.02], [3.6, 2.91, 38.25], [4.86, 1.99, 37.8], [2.33, 3.82, 37.8], [1.08, 2.91, 37.32], [2.81, 4.78, 36.59], [4.38, 1.04, 36.59], [1.05, 6.62, 35.82], [2.31, 5.7, 35.37], [4.88, 0.11, 35.37], [3.56, 6.62, 34.9], [0.28, 1.1, 34.17], [1.88, 4.74, 34.15], [3.44, 2.78, 33.26], [4.79, 1.97, 32.91], [2.25, 3.8, 32.88], [0.91, 3.0, 32.47], [2.68, 4.8, 31.68], [4.55, 0.91, 31.72], [1.45, 6.92, 30.75], [2.5, 5.74, 30.42], [0.07, 0.12, 30.44], [3.98, 6.35, 30.07], [2.05, 5.03, 29.03]], "largest_force_eV_per_A": 0.027}, "notes_on_the_results": {"warnings": ["LiTa₃O₈'s bare levels, and so the dipole, are those of its partly filled plane, and may be far from a real surface's. So may the line-up, where the crystals hardly bond.", "Alone, the slab of SiO₂ has states deep in its gap, as a face that isn't fully reconstructed does. Its bare levels, the dipole and the work may therefore be far from a real surface's, and so may the line-up where the crystals hardly bond.", "Alone, the slab of SiO₂ has rearranged, moving an atom of O by 2.2 Å. Its bare levels are that slab's, and the work is measured against it.", "The joined cell is the search's own, and wasn't started again from the lower bare film, so it may not be the lowest. A lower one would have a higher work, and could have another line-up and dipole.", "The comparison with measurements had each search's own bare slabs and joined cell, so it doesn't test a work that is found this way."]}, "run_times": ["structure search with the learned potential PET-MAD and D3 (120 atoms): 294 s on 16 vCPUs (AMD EPYC).", "r²SCAN+rVV10 potentials and edges of a bulk crystal in our DFT code, 2 runs (6 to 24 atoms): 6 to 10 s each on 16 vCPUs (AMD EPYC).", "HSE06 band edges of a bulk crystal in our DFT code (24 atoms): 12 s on 60 vCPUs (AMD EPYC).", "HSE06 band edges of a bulk crystal in our DFT code (6 atoms): 8 s on 16 vCPUs (AMD EPYC).", "r²SCAN+rVV10 relaxation of a slab in our DFT code, 5 runs (48 to 120 atoms): 32 to 253 s each on 16 vCPUs (AMD EPYC).", "r²SCAN+rVV10 single point of a slab in our DFT code, 5 runs (48 to 120 atoms): 24 to 85 s each on 16 vCPUs (AMD EPYC).", "r²SCAN+rVV10 relaxation of the film that starts from the table's slab in our DFT code (48 atoms): 167 s on 16 vCPUs (Intel Xeon).", "r²SCAN+rVV10 single point of the film that starts from the table's slab in our DFT code (48 atoms): 58 s on 16 vCPUs (Intel Xeon).", "HSE06 band edges of LiTa₃O₈, at listed points and over the zone, in our DFT code (24 atoms): 21 s on 16 vCPUs (AMD EPYC).", "HSE06 band edges of SiO₂, at listed points and over the zone, in our DFT code (6 atoms): 9 s on 16 vCPUs (AMD EPYC)."]}